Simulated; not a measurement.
{"formula": "LuRhF7", "space_group": "P2_1", "property": "magnetic ground state among collinear orders", "method": {"name": "r²SCAN", "program": "dft", "known_error": "On insulators without a U in our tests, it told rightly whether a magnet has a net moment or is an antiferromagnet in 124 of 135, missed measured ordered moments by 0.4 μB on average, and gave an order to 9 of 22 that really have none. Its competing phases and elements may have used any of our builds. Put on one zero, their energies agreed within 0.13 meV per atom in nine of ten, but about one magnetic run in fifty ended in another state."}, "notes": ["The moments are spins alone, and a site's is that within a sphere whose radius is about 0.4 of its atom's shortest bond. That holds only a third to three quarters of a 4d or 5d ion's spin.", "A label such as F1 counts that element's sites, in the structure's order."], "caution": "Some of these results are doubtful; see the notes after them.", "values": {"magnetic_order": "ferromagnetic", "kind_of_order_is_decided_in_this_method": false, "net_moment_μB_per_formula_unit": 1.0, "magnetisation_T": 0.095, "site_moments_μB": {"Rh": 0.56, "F1": 0.07, "F4": 0.08, "F5": 0.08, "F6": 0.06}, "list_of_orders": [{"order": "parallel spins", "energy_meV_per_magnetic_atom": 0}, {"order": "spins opposed in all of the Rh–Rh pairs at 5.25 Å, none at 5.27 Å and none at 5.30 Å", "energy_meV_per_magnetic_atom": 0.2}, {"order": "spins opposed in none of the Rh–Rh pairs at 5.25 Å, none at 5.27 Å and all at 5.30 Å", "energy_meV_per_magnetic_atom": 1.1}, {"order": "spins opposed in none of the Rh–Rh pairs at 5.25 Å, all at 5.27 Å and none at 5.30 Å", "energy_meV_per_magnetic_atom": 1.3}]}, "structure": {"cell": {"a": 5.711, "b": 5.474, "c": 7.99, "beta": 101.89}, "sites": [["Lu", "2a", 0.1565, 0, 0.1885], ["Rh", "2a", 0.3125, 0.9929, 0.7244], ["F", "2a", 0.0295, 0.1817, 0.7084], ["F", "2a", 0.0396, 0.2985, 0.0175], ["F", "2a", 0.1261, 0.6909, 0.7115], ["F", "2a", 0.26, 0.9952, 0.4827], ["F", "2a", 0.3768, 0.9956, 0.9667], ["F", "2a", 0.4092, 0.3031, 0.2715], ["F", "2a", 0.4865, 0.7835, 0.2657]], "relaxed_in": "r²SCAN", "starting_structure": "a guess, made by putting other elements into another crystal's structure, and relaxing or resizing it with learned potentials"}, "ground_state": {"method": "r²SCAN", "program": "dft", "energy_above_hull_meV_per_atom": 0}, "notes_on_the_results": {"notes": ["By their coarse meshes of k-points, the list's energies can be several meV off.", "The magnetic order is undecided, since the lowest states are too close to rank with confidence. One of them has opposed spins and no net moment, and the values are for another.", "This is the lowest state found from 11 collinear starts. The list's distances and energies, per Rh, are from rougher runs with fewer k-points, on the structure relaxed from parallel spins. With the full k-points, and relaxed only where that promised a gain, the best other state lies 0.2 meV per Rh higher. The gap depends on the order: in r²SCAN and on the same k-points, another state, with opposed spins and no net moment, has a gap that is 0.09 eV wider. The list leaves out further states, from +1.3 up.", "Without a U, the gap in r²SCAN of a compound with moments on an open d shell can be several times too narrow.", "The ground state leaves out spin–orbit coupling, which is strong on Rh, and can change or remove the moments, and with them the order and any gap."]}}